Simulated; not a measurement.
{"formula": "La3AgGa3Ge2", "space_group": "P-62m", "property": "plasma frequency and Fermi velocity", "method": {"name": "r²SCAN", "program": "The DFT code and BoltzTraP2 26.3.1", "known_error": "In our tests on 28 metals, its plasma frequencies missed the measured ones by 13% in the median and were mostly too high, most of all in the magnets Fe and FeSn, at 1.7 and 2.6 times the measured."}, "notes": ["BoltzTraP2 interpolated the bands from 96 irreducible k-points. The sums over the Fermi surface are at 300 K, without spin–orbit coupling. The plasma frequency is Drude's, unscreened. All electrons are taken to have one mean free path λ, which isn't calculated. Correlations that make electrons heavier are left out."], "structure": {"cell": {"a": 7.385, "c": 4.444}, "sites": [["La", "3f", 0.4113, 0, 0], ["Ag", "1a", 0, 0, 0], ["Ga", "3g", 0.7661, 0, 0.5], ["Ge", "2d", "1/3", "2/3", 0.5]], "relaxed_in": "r²SCAN", "starting_structure": "a guess, made by putting other elements into a known structure and scaling its cell"}, "values": {"plasma_frequency_eV": 2.75, "rms_fermi_velocity_1e5_m_per_s": 3.74, "resistivity_times_mean_free_path_1e-16_ohm_m2": 26.4, "lowest_plasma_frequency_eV": 2.53, "highest_plasma_frequency_eV": 2.86, "resistivity_times_mean_free_path_along_best_axis_1e-16_ohm_m2": 25.0, "resistivity_times_mean_free_path_along_worst_axis_1e-16_ohm_m2": 29.5}, "ground_state": {"method": "r²SCAN", "program": "dft", "energy_above_hull_meV_per_atom": 141, "magnetic_order": "none"}, "notes_on_the_results": {"notes": ["The plasma frequency is 2.86 eV in the ab plane and 2.53 along c, with a root mean square of 2.75. On their own k-mesh, these sums have 0.48 states per eV and atom at the Fermi level.", "The resistivity times λ is 25.0 × 10⁻¹⁶ Ω m² in the ab plane and 29.5 along c, with a harmonic mean of 26.4."]}, "run_times": {"this_property": ["r²SCAN single point with band energies, 2 runs (9 atoms, 243 k-points): 31 s (bands at 48 k-points) and 46 s (bands at 96 k-points) on 4 vCPUs (AMD EPYC).", "r²SCAN single point with band energies (9 atoms, 243 k-points, bands at 320 k-points): 34 s on 16 vCPUs (AMD EPYC).", "BoltzTraP2, band interpolation and Boltzmann transport, 2 runs (9 atoms): 4 s (5 bands, 48 irreducible k-points) and 4 s (6 bands, 96 irreducible k-points) on 4 vCPUs (AMD EPYC).", "Together these used 15 vCPU-minutes."]}}